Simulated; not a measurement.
{"property": "ideal shear strength", "host": "NbN", "host_structure": "rock-salt", "load": "shear on (1 1 0) along [0 0 1]", "series": ["Ideal strengths of rock-salt NbN", "The ideal strength of rock-salt crystals in shear on (1 1 0) along [0 0 1]"], "definition": "The crystal's (1 1 0) planes, whose normal is z, are sheared evenly towards [0 0 1], which is x, with its atoms and the other five stresses relaxed. The ideal strength is the first peak of the true stress against the engineering strain, along a path that keeps the cell's periodicity and the symmetry that the load leaves. It is an upper bound for a crystal with no defects, and real ones usually fail far below it.", "method": "r²SCAN, PBEsol and RPBE each relaxed the crystal and followed its own path, in VASP 6.6.1 (a patched build), in a cell of 2 atoms with 6,859 k-points and Methfessel–Paxton smearing of 0.2 eV. All values are from plane waves to 600 eV and the PAW datasets Nb_sv_GW and N_GW_new. Stresses were corrected for the basis's Pulay stress. An optimiser of ours relaxed whatever the load's symmetry leaves free, until what was left should change the stress by about 1% or 0.02 GPa, though a point, even the peak, can be some 6% high where the crystal is about to give way. The highest point was then nudged, within that symmetry, and relaxed again more tightly. A fall of under 2% or 0.12 GPa isn't counted as a peak. The peak is the highest calculated point, so its strain can be off by half a step, and its stress can be about 2% low. The runs had no spin, and at the highest stress a start from parallel moments found no lower state. There is no spin–orbit coupling, zero-point motion or temperature.", "known_errors": "On the cases calculated so far, the main method missed its check against published measurements, most of them taken from abstracts or at second hand: a crystal's lowest limit in shear differed from the stress at an indenter's first pop-in by 38% (1.9 GPa) at the median of 22 crystals, and was the higher in 12, and the order was right in 83% of the pairs whose measurements differ by over 30%. In a sample of cases, a finer k-mesh with less smearing moved most peaks by under 1%, but several metals' by up to 7%. Where a curve pauses, the mesh can also decide whether that pause counts as the first peak, and so change the value severalfold. Single points in a second code, our DFT code, on the same structures gave most peak stresses within 2%, and all over 1 GPa within 6%. A metal's first slope is less certain than its peak. ", "doubts": ["Some of these results are doubtful; see the notes after them."], "peak_stress_GPa": {"r2SCAN": 61.4, "PBEsol": 61.5, "RPBE": 53.6}, "agreement": "The methods span 7.9 GPa, or 13% of their mean size.", "strain_at_the_peak_percent": {"r2SCAN": 48.1, "PBEsol": 49.0, "RPBE": 46.1}, "how_the_path_ends": {"r2SCAN": "The stress falls steeply or the crystal gives way between the peak and a strain of 49.0%.", "PBEsol and RPBE": "The stress passes through a smooth peak."}, "earlier_instability": "Whether a distortion that the path forbids sets in earlier wasn't tested.", "peak_stress_over_modulus_under_this_load_r2SCAN": 0.937, "unstrained_crystal": {"space_group": "Fm-3m (225)", "conventional_cell_to_which_the_indices_refer": {"r2SCAN": {"a_ang": 4.411}, "PBEsol": {"a_ang": 4.381}, "RPBE": {"a_ang": 4.442}}, "modulus_under_this_load_from_the_elastic_constants_r2SCAN_GPa": 66, "the_same_from_a_parabola_through_the_path's_first_three_points_r2SCAN_GPa": 62, "structure_r2SCAN": {"cell_ang": [[2.206, -1.56, 1.56], [2.206, 1.56, 1.56], [0.0, 0.0, 3.119]], "atoms_ang": ["Nb 0.000 0.000 0.000", "N 2.206 0.000 3.119"]}}, "path_r2SCAN": {"columns": ["strain_percent", "stress_GPa", "energy_meV_per_atom", "volume_change_percent", "strain_along_z_percent", "the_Nb–N_bond_that_stretches_most_ang"], "rows": ["0.0 | 0.0 | 0.0 | 0.0 | 0.0 | 2.206", "1.4 | 0.92 | 0.4 | 0.0 | 0.0 | 2.206", "3.5 | 2.49 | 2.8 | 0.0 | 0.0 | 2.206", "7.0 | 5.6 | 12.2 | 0.0 | 0.2 | 2.207", "10.5 | 8.12 | 28.2 | 0.0 | 0.5 | 2.208", "14.0 | 9.91 | 49.3 | 0.1 | 0.6 | 2.21", "14.9 | 10.0 | 55.0 | 0.1 | 0.7 | 2.211", "15.8 | 10.1 | 60.8 | 0.1 | 0.7 | 2.211", "17.5 | 10.5 | 72.6 | 0.1 | 0.7 | 2.213", "21.0 | 12.6 | 98.7 | 0.0 | 0.5 | 2.216", "24.5 | 16.0 | 131.3 | 0.0 | 0.1 | 2.221", "28.0 | 20.4 | 172.7 | -0.1 | -0.5 | 2.227", "31.5 | 26.1 | 226.1 | -0.2 | -1.1 | 2.235", "35.0 | 32.8 | 295.1 | -0.2 | -1.6 | 2.246", "38.5 | 40.2 | 382.4 | -0.2 | -2.0 | 2.261", "42.0 | 48.2 | 489.8 | -0.1 | -2.2 | 2.279", "45.5 | 56.4 | 619.6 | 0.3 | -2.5 | 2.301", "47.2 | 59.8 | 693.1 | 0.5 | -2.6 | 2.315", "48.1 | 61.4 | 734.2 | 0.8 | -2.4 | 2.324", "49.0 | 57.2 | 853.8 | 4.9 | 9.4 | 2.428"]}, "path_PBEsol_strain_percent_and_stress_GPa": "0.0 0.0; 1.4 0.98; 3.5 2.66; 7.0 6.0; 10.5 8.75; 14.0 10.8; 15.8 11.2; 17.5 11.6; 21.0 13.7; 24.5 17.1; 28.0 21.4; 31.5 27.0; 35.0 33.5; 38.5 40.6; 42.0 48.4; 45.5 56.5; 47.2 59.9; 48.1 61.5; 48.6 61.3; 49.0 61.5; 50.7 60.4; 52.5 57.4", "path_RPBE_strain_percent_and_stress_GPa": "0.0 0.0; 1.4 0.89; 3.5 2.41; 7.0 5.37; 10.5 7.83; 14.0 9.64; 15.8 9.97; 17.5 10.4; 21.0 12.5; 24.5 15.8; 28.0 19.9; 31.5 25.2; 35.0 31.3; 38.5 37.9; 42.0 45.2; 45.5 52.4; 46.1 53.6; 46.6 53.0; 47.8 52.9; 49.0 50.8", "at_the_highest_stress_r2SCAN": {"space_group": "C2/m (12)", "stresses_xx_yy_zz_yz_xz_xy_GPa_tension_positive": [0.03, 0.02, 0.03, 0.0, 61.4, 0.0], "bonds_in_the_cell_with_their_lengths_unstrained_and_here_ang": ["4 Nb–N: 2.21 to 2.32", "2 Nb–N: 2.21 to 2.24"], "structure": {"cell_ang": [[2.987, -1.587, 1.523], [2.987, 1.587, 1.523], [1.501, 0.0, 3.045]], "atoms_ang": ["Nb 0.000 0.000 0.000", "N 3.737 0.000 3.045"]}}, "notes_on_the_results": {"doubts": ["In r²SCAN this structure is unstable, or nearly so, even with no load: its lowest phonon is 10.63i THz at q = (1, 0, 0), and its stiffness's least eigenvalue 65 GPa. So the values are those of a crystal that may distort only as far as its cell and symmetry allow.", "The peak is far out, so a distortion that the path forbids may well set in much earlier.", "In PBEsol the structure changes abruptly, or the stress dips, just past 48.1% strain and 61.5 GPa, so its highest stress may be another form's."]}, "run_times": ["r²SCAN relaxation of the crystal, in VASP (2 atoms): 236 s on 16 vCPUs (AMD EPYC).", "r²SCAN relaxations along the path, in VASP, 6 runs (2 atoms): 998 to 1,705 s each on 16 vCPUs (AMD EPYC, Intel Xeon).", "r²SCAN single point at the peak, and a trial of moments, in VASP (2 atoms): 433 s on 16 vCPUs (AMD EPYC).", "r²SCAN phonons and stiffness of the unstrained crystal, in VASP (32 atoms): 1,717 s on 32 vCPUs (AMD EPYC).", "PBEsol relaxation of the crystal, in VASP (2 atoms): 28 s on 16 vCPUs (Intel Xeon).", "PBEsol relaxations along the path, in VASP, 3 runs (2 atoms): 213 to 1,297 s each on 16 vCPUs (AMD EPYC).", "RPBE relaxation of the crystal, in VASP (2 atoms): 28 s on 16 vCPUs (AMD EPYC).", "RPBE relaxations along the path, in VASP, 3 runs (2 atoms): 1,250 to 1,599 s each on 16 vCPUs (AMD EPYC)."]}